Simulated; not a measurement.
{"formula": "CdAtBr", "space_group": "P2_1/m", "property": "Bader charges", "method": {"name": "r²SCAN+rVV10, with Bader's analysis of the density", "program": "our DFT code", "known_error": "In our tests on over 100 crystals, our DFT code's and VASP's mean charges of an element differed by 0.01 e in the median, and by about 0.3 e at most, in perchlorates, where our DFT code's match a calculation with all the electrons."}, "notes": ["A Bader charge is not an oxidation state: in a salt it's usually smaller, and in an alloy it also counts how the atoms share the space.", "Our own script averages the atoms' charges, and gives any maximum of the density on a bond between two like atoms of a non-metal or metalloid to those atoms.", "The values leave out spin–orbit coupling.", "The remaining notes are on the crystal's structure and ground state.", "Nearly all the compounds of At from which the hull is built are copies of like elements' compounds, so a missing competing phase is likelier than usual.", "Spin–orbit coupling, left out unless a result names it, is strong in At. In our r²SCAN tests it raised four astatides' formation energies by 0.2 eV per At atom, lowered KAtF₄'s by as much, and narrowed the astatides' gaps by up to 0.9 eV.", "The gap in r²SCAN+rVV10 is typically 20 to 30% too narrow, by our tests.", "With spin–orbit coupling a gap in r²SCAN+rVV10 is usually too narrow, so it needn't be nearer the real one than the gap without."], "values": {"mean_charges_e": {"Cd": 0.92, "At": -0.35, "Br": -0.57}, "mean_basin_volumes_Å3": {"Cd": 18.5, "At": 46.8, "Br": 37.2}}, "structure": {"cell": {"a": 7.157, "b": 4.195, "c": 6.904, "beta": 93.48}, "sites": [["Cd", "2e", 0.2465, 0.25, 0.0063], ["At", "2e", 0.6007, 0.25, 0.2663], ["Br", "2e", 0.908, 0.25, 0.7792]], "relaxed_in": "r²SCAN+rVV10", "starting_structure": "a guess, made by putting other elements into another crystal's structure, with its cell estimated from like compounds, by learned potentials and a fit to DFT's volumes"}, "ground_state": {"method": "r²SCAN+rVV10", "program": "our DFT code", "energy_above_hull_meV_per_atom": 14, "magnetic_order": "none"}, "run_times": {"this_property": ["Our DFT code, r²SCAN+rVV10 single point with Bader charges (6 atoms, 192 k-points): 28 s on 4 vCPUs (Intel Xeon)."]}}